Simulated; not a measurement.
{"series": "Core-level shifts of the host's atoms around a guest on a site of Ge next to an interstitial H in germanium", "what_changes": "the guest and the charge, and with them at times the shape or the kind of site", "about": "These values are gathered from the members' own records, and the series may have further members that aren't given here. A pair of members is compared in the methods that have both. The methods disagree on it if two put it in opposite orders, each by more than any stated margin, and it's otherwise too close to tell if one is within that margin. Signs are counted likewise. A percentage is null where the mean size is within the margin. Agreement between methods doesn't show that they're right.", "quantities": [{"quantity": "the Ge 2p shift of the defect's own Ge, or else of the one whose bonds it changes most, or if our count of bonds finds none, of the one within 5.5 Å that has the largest initial-state shift, against its own site in the perfect crystal (or, if it's on none, the mean of the sites), in eV", "methods_and_checks": ["Each is a ΔSCF shift in VASP, with a whole core hole, on r²SCAN's structure in a cell of 216 sites, and is positive for a higher binding energy. A small v is a vacancy. This method missed its lab check: r²SCAN's shifts of hosts' atoms were a mean 56% off those measured for the same bonds at surfaces, at interfaces and in films, mostly too large at charged defects and too small at neutral ones, and its shifts of guests were 89% off. That of Si–H in silicon had the wrong sign, and no metal's line was checked. With one k-point, atoms that should be alike beside a deep defect in silicon can differ in their places and shifts, and the most shifted of them is the one given. This host's narrow gap probably gives it the same error."], "members": [{"member": "Al_Ge–H_i(0)", "note": "The Ge is on or near a site of its own, 2.4 Å from the nearest part of the defect, and has 1 Al at 2.41 Å and 3 Ge at 2.43 to 2.44 Å. Another Ge shifts the other way, by +0.44 eV in r²SCAN.", "r²SCAN": -0.33, "HSE06": -0.34, "PBEsol": -0.3}, {"member": "As_Ge–H_i(0)", "note": "The Ge is on or near a site of its own, 1.6 Å from the nearest part of the defect, and has 1 H at 1.60 Å, 3 Ge at 2.42 Å and 1 As at 3.05 Å. Another Ge shifts the other way, by +0.18 eV in r²SCAN.", "r²SCAN": -0.23, "HSE06": -0.23, "PBEsol": -0.23}, {"member": "B_Ge–H_i(0)", "note": "The Ge is on or near a site of its own, 1.7 Å from the nearest part of the defect, and has 1 H at 1.74 Å, 3 Ge at 2.44 Å and 1 B at 3.04 Å. With the hole the lowest empty level lies only 0.08 eV in r²SCAN above the highest filled one, at this k-point, and the far atoms feel only part of the charge that they do of a hole in the perfect crystal (55% in r²SCAN). So some charge may have fallen towards that hole, or another final state may lie close by, and this shift is less sure.", "r²SCAN": 0.52, "HSE06": 0.67}, {"member": "Bi_Ge–H_i(0)", "note": "The Ge is on or near a site of its own, 1.6 Å from the nearest part of the defect, and has 1 H at 1.59 Å, 3 Ge at 2.42 Å and 1 Bi at 3.02 Å.", "r²SCAN": -0.18, "HSE06": -0.19, "PBEsol": -0.18}, {"member": "C_Ge–H_i(-1)", "note": "The Ge is on or near a site of its own, 2.0 Å from the nearest part of the defect, and has 1 C at 2.05 Å and 3 Ge at 2.46 to 2.50 Å. Another Ge shifts the other way, by -1.01 eV in r²SCAN.", "r²SCAN": 0.06, "HSE06": 0.07, "PBEsol": 0.04}, {"member": "Ga_Ge–H_i(0)", "note": "The Ge is on or near a site of its own, 1.6 Å from the nearest part of the defect, and has 1 H at 1.58 Å and 3 Ge at 2.43 Å. Another Ge shifts the other way, by -0.25 eV in r²SCAN.", "r²SCAN": 0.33, "HSE06": 0.34, "PBEsol": 0.27}, {"member": "In_Ge–H_i(0)", "note": "The Ge is on or near a site of its own, 1.6 Å from the nearest part of the defect, and has 1 H at 1.57 Å and 3 Ge at 2.43 Å. Another Ge shifts the other way, by -0.32 eV in r²SCAN.", "r²SCAN": 0.25, "HSE06": 0.26, "PBEsol": 0.21}, {"member": "N_Ge–H_i(0)", "note": "The Ge is on or near a site of its own, 2.1 Å from the nearest part of the defect, and has 1 N at 2.08 Å and 3 Ge at 2.43 to 2.51 Å. Another Ge shifts the other way, by -0.87 eV in r²SCAN.", "r²SCAN": 0.56, "HSE06": 0.64, "PBEsol": 0.47}, {"member": "P_Ge–H_i(0)", "note": "The Ge is on or near a site of its own, 1.6 Å from the nearest part of the defect, and has 1 H at 1.60 Å, 3 Ge at 2.42 Å and 1 P at 3.11 Å. Another Ge shifts the other way, by +0.25 eV in r²SCAN.", "r²SCAN": -0.24, "HSE06": -0.24, "PBEsol": -0.24}, {"member": "S_Ge–H_i(+1)", "note": "The Ge is on or near a site of its own, 2.4 Å from the nearest part of the defect, and has 1 S at 2.39 Å and 3 Ge at 2.43 to 2.47 Å. With the hole the lowest empty level lies only 0.19 eV in r²SCAN and 0.11 eV in PBEsol above the highest filled one, at this k-point, and the far atoms feel only part of the charge that they do of a hole in the perfect crystal (60% in PBEsol). So some charge may have fallen towards that hole, or another final state may lie close by, and this shift is less sure.", "r²SCAN": 0.73, "HSE06": 0.81, "PBEsol": 0.6}, {"member": "Sb_Ge–H_i(0)", "note": "The Ge is on or near a site of its own, 1.6 Å from the nearest part of the defect, and has 1 H at 1.60 Å, 3 Ge at 2.42 Å and 1 Sb at 3.03 Å.", "r²SCAN": -0.23, "HSE06": -0.23, "PBEsol": -0.22}, {"member": "Si_Ge–H_i(-1)", "note": "The Ge is on or near a site of its own, 2.4 Å from the nearest part of the defect, and has 1 Si at 2.39 Å and 3 Ge at 2.44 to 2.45 Å.", "r²SCAN": -0.39, "HSE06": -0.4, "PBEsol": -0.35}, {"member": "Sn_Ge–H_i(-1)", "note": "The Ge is on or near a site of its own, 1.7 Å from the nearest part of the defect, and has 1 H at 1.66 Å, 3 Ge at 2.43 Å and 1 Sn at 2.81 Å.", "r²SCAN": -0.5, "HSE06": -0.5, "PBEsol": -0.45}], "agreement": {"margin": 0.1, "all methods": {"on_each_member's_sign": {"agree": 12, "disagree": 0, "too_close_to_tell": 1}, "on_each_pair's_order": {"agree": 65, "disagree": 0, "too_close_to_tell": 13}}, "HSE06 against r²SCAN": {"on_each_member's_sign": {"agree": 12, "disagree": 0, "too_close_to_tell": 1}, "on_each_pair's_order": {"agree": 65, "disagree": 0, "too_close_to_tell": 13}, "mean_difference": 0.0238, "mean_absolute_difference_as_percent_of_the_mean_size": 8.1, "mean_absolute_difference_in_changes_between_members_as_percent_of_their_mean_size": 9.9}, "PBEsol against r²SCAN": {"on_each_member's_sign": {"agree": 11, "disagree": 0, "too_close_to_tell": 1}, "on_each_pair's_order": {"agree": 54, "disagree": 0, "too_close_to_tell": 12}, "mean_difference": -0.0175, "mean_absolute_difference_as_percent_of_the_mean_size": 11.7, "mean_absolute_difference_in_changes_between_members_as_percent_of_their_mean_size": 13.6}}}]}